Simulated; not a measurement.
{"material": "Pn-3m SiC₂N₄(100) on Fm-3m GeTe(100)", "family": "junctions of semiconductors and insulators", "design": {"substrate": "GeTe Fm-3m", "film": "SiC2N4", "fit": 1}, "method": "One abrupt interface between two stoichiometric slabs in vacuum, at 0 K, with the film strained to the substrate. Indices are on the axes of each space group's standard setting. Each crystal was relaxed beforehand in r²SCAN+rVV10 in VASP. The learned potential PET-MAD ranked its faces and endings, and with D3 chose the arrangement, and but for magnetic metals and some other magnets set the film's thinning and inner displacements and each slab's far face, which DFT holds as they are. r²SCAN+rVV10 in our DFT code (PAW, 480 eV, dipole correction) relaxed up to 6 Å on each side of the interface, and the same atoms of each slab alone, for up to three pairs of endings. The values are those of the pair with the highest work of separation less the cost of its two cuts, which is the potential's less what the bare slabs gain in DFT. That pair's bare film is then compared, by its shape, with a table, made once beforehand, of the substrates that this library's calculations relaxed for the same cut of its face. Here the most like of them lies clearly above the lowest in a cell that tiles this one, of those with no more paired anions. So the film is also started from that lowest slab, strained to fit, and relaxed and run in the same way as the search's. It ends 0.79 J/m² lower, so the work of separation, the film's bare levels and the dipole are that film's. The field that carries the film's band edges to the interface in the joined cell is still fitted with the search's own film. Band edges are those of the unstrained bulk crystals in HSE06, plus any spin–orbit shift, lined up by the atoms' potentials in each slab's middle, and followed to the interface along any field there. The spin–orbit shifts of GeTe are HSE06's own, on that build. They're how far the whole zone's edges move, against the mean potential, when the coupling is turned on.", "check_against_measurements": {"summary": "The valence offsets were compared with published measurements on 103 pairs, whatever face was measured, and the conduction offsets on 40, many of them derived from measured gaps. They were 0.91 and 0.93 eV off (root mean square). Half of the valence offsets were within 0.38 eV, but 19 missed by over 1 eV, and the worst by 3.9 eV. Sorted afterwards, those with a face that is said to be made neutral by a partly filled plane, or with a warning of a field, did no better than predicting no change, and those with a gap of over 6 eV were about 1.2 eV off. The work and the dipole are unchecked. About a fifth of the library was added after this comparison: most of its magnets, ordered alloys and semimetals, every crystal of over 24 atoms, and those with Pr, Nd or a noble gas.", "properties": {"valence offset": {"bar": "missed, with a mean error in a change of 0.92 eV, against a bar of 0.35 and 1.76 for predicting no change", "least_change_taken_as_resolved": "0.95 eV"}, "conduction offset": {"bar": "missed, with a mean error in a change of 0.70 eV, against a bar of 0.35 and 1.42 for predicting no change", "least_change_taken_as_resolved": "0.95 eV"}}}, "known_limit": "Our DFT code often warns that a k-mesh, which is shifted off Γ, lacks the crystal's symmetry. For 107 bulk crystals with that warning, the HSE06 gaps were within 0.1 eV of VASP's. Its effect on the slabs is untested.", "warnings": ["Nothing tests how far the two crystals would react in time, or whether this interface could be grown. Other faces, endings or oxygen contents can give very different values."], "caution": "Some of these results are doubtful; see the notes after them.", "substrate": {"formula": "GeTe", "space_group": "Fm-3m", "lattice_lengths_A": [5.945, 5.945, 5.945], "face": "(100)", "cells_in_the_ending": 1, "outer_planes_before_relaxing": "GeTe, GeTe at 3.0 Å", "on_the_relaxed_bare_face": "each element's outermost atom lies at a depth of 0.0 Å for Te and 0.2 Å for Ge", "hse06_gap_eV": 0.26, "r2scan_rvv10_gap_without_spin_orbit_coupling_eV": 0.12, "spin_orbit_coupling_included": true, "bare_ionisation_energy_eV": 4.33, "bare_electron_affinity_eV": 4.06}, "film": {"formula": "SiC2N4", "space_group": "Pn-3m", "lattice_lengths_A": [6.639, 6.639, 6.639], "face": "(100)", "cells_in_the_ending": 1, "outer_planes_before_relaxing": "N, C at 0.7 Å, N at 1.4 Å, Si at 2.4 Å (the cut goes through a plane of N₂, and leaves it partly filled, with N)", "on_the_relaxed_bare_face": "each element's outermost atom lies at a depth of 0.0 Å for N, 0.0 Å for C and 0.9 Å for Si", "note": "The lattice lengths are the unstrained crystal's, and the bare levels the strained film's.", "hse06_gap_eV": 5.56, "r2scan_rvv10_gap_without_spin_orbit_coupling_eV": 4.79, "spin_orbit_coupling_included": false, "bare_ionisation_energy_eV": 7.53, "bare_electron_affinity_eV": 1.97}, "fit": "2 cells of SiC₂N₄(100) on 5 of GeTe(100), with [01-1] along [01-3], in 88.3 Å² and 164 atoms; the film is strained by +0.1% and +0.1% in the plane and −0.7% along its normal", "values": {"valence_offset_eV": null, "conduction_offset_eV": null, "work_of_separation_J_per_m2": null, "shortest_distance_across_A": null, "interface_dipole_eV": null, "alignment": null}, "standard_errors": {}, "definitions": {"valence_offset_eV": "The film's valence edge less the substrate's.", "conduction_offset_eV": "The film's conduction edge less the substrate's.", "work_of_separation_J_per_m2": "The energy to part the interface into two relaxed slabs, with the film still strained.", "shortest_distance_across_A": "The shortest distance between an atom of the substrate and one of the film.", "interface_dipole_eV": "How far joining raises the film's levels against the substrate's, from where a common vacuum level puts them."}, "search": ["GeTe ends, before relaxing and in one cell of its face, in GeTe, GeTe at 3.0 Å", "SiC₂N₄ ends, before relaxing and in one cell of its face, in N, C at 0.7 Å, N at 1.4 Å, Si at 2.4 Å (the cut goes through a plane of N₂, and leaves it partly filled, with N)"], "other_endings": [], "bonding": null, "structure": {"cell_A": [[4.204, 8.407, 0.0], [-8.407, 4.204, 0.0], [0.0, 0.0, 56.0]], "symbols": "Ge Te Ge Te Ge Te Ge Te Ge Te Ge Te Ge Te Ge Te Ge Te Ge Te Ge Te Ge Te Ge Te Ge Te Ge Te Ge Te Ge Te Ge Te Ge Te Ge Te Ge Te Ge Te Ge Te Ge Te Ge Te Ge Te Ge Te Ge Te Ge Te Ge Te Ge Te Ge Te Ge Te Ge Te Ge Te Ge Te Ge Te Ge Te Ge Te Ge Te N C N Si N N C C N N Si N N C C N N Si N N C C N N Si N N C C N N Si N N C C N N Si N C N N C N Si N N C C N N Si N N C C N N Si N N C C N N Si N N C C N N Si N N C C N N Si N C N", "substrate_atoms": 80, "positions_from_the_learned_potential_A": [[-2.1, 6.47, 7.76], [-4.2, 4.08, 7.58], [-4.21, 4.3, 10.42], [-2.1, 6.2, 10.54], [-2.1, 6.31, 13.56], [-4.2, 4.2, 13.56], [-4.2, 4.2, 16.53], [-2.1, 6.31, 16.53], [-2.1, 6.31, 19.5], [-4.2, 4.2, 19.5], [-4.2, 4.2, 22.48], [-2.1, 6.31, 22.48], [-2.31, 6.35, 25.32], [-4.16, 4.17, 25.5], [-4.4, 4.23, 28.27], [-2.18, 6.12, 29.17], [-2.1, 10.68, 7.76], [-4.2, 8.29, 7.58], [-4.21, 8.5, 10.42], [-2.1, 10.41, 10.54], [-2.1, 10.51, 13.56], [-4.2, 8.41, 13.56], [-4.2, 8.41, 16.53], [-2.1, 10.51, 16.53], [-2.1, 10.51, 19.5], [-4.2, 8.41, 19.5], [-4.2, 8.41, 22.48], [-2.1, 10.51, 22.48], [-2.29, 10.43, 25.57], [-4.2, 8.39, 25.37], [-4.47, 8.4, 28.75], [-2.27, 10.51, 28.35], [-6.3, 6.47, 7.76], [-4.2, 12.49, 7.58], [-0.0, 0.09, 10.42], [-6.3, 6.2, 10.54], [-6.31, 6.31, 13.56], [0.0, 0.0, 13.56], [0.0, 0.0, 16.53], [-6.31, 6.31, 16.53], [-6.31, 6.31, 19.5], [0.0, 0.0, 19.5], [0.0, 0.0, 22.48], [-6.31, 6.31, 22.48], [-6.49, 6.27, 25.67], [-4.17, 12.58, 25.35], [4.08, 8.38, 28.98], [-6.36, 6.15, 28.51], [2.1, 6.47, 7.76], [0.0, 4.08, 7.58], [-0.0, 4.3, 10.42], [2.1, 6.2, 10.54], [2.1, 6.31, 13.56], [0.0, 4.2, 13.56], [0.0, 4.2, 16.53], [2.1, 6.31, 16.53], [2.1, 6.31, 19.5], [0.0, 4.2, 19.5], [0.0, 4.2, 22.48], [2.1, 6.31, 22.48], [1.97, 6.38, 25.68], [0.04, 4.21, 25.61], [-0.18, 4.23, 28.43], [2.11, 6.34, 28.46], [-2.1, 2.27, 7.76], [0.0, 8.29, 7.58], [-0.0, 8.5, 10.42], [-2.1, 2.0, 10.54], [-2.1, 2.1, 13.56], [0.0, 8.41, 13.56], [0.0, 8.41, 16.53], [-2.1, 2.1, 16.53], [-2.1, 2.1, 19.5], [0.0, 8.41, 19.5], [0.0, 8.41, 22.48], [-2.1, 2.1, 22.48], [-2.19, 1.99, 25.55], [0.05, 8.41, 25.44], [-0.15, 8.83, 29.07], [-1.98, 1.97, 28.34], [-6.88, 3.59, 48.42], [-7.31, 4.59, 47.97], [0.54, 1.47, 47.5], [-7.1, 6.78, 46.62], [0.59, 3.86, 45.92], [-5.47, 6.75, 46.31], [-0.35, 4.53, 45.54], [-4.47, 6.79, 45.64], [-1.21, 5.22, 45.1], [-3.46, 6.86, 45.0], [-2.31, 6.01, 44.08], [-7.73, 5.04, 43.2], [3.17, 6.95, 43.2], [0.89, 1.8, 42.52], [2.98, 5.98, 42.51], [1.1, 2.77, 41.81], [-5.61, 9.23, 41.79], [-6.46, 8.09, 40.84], [0.81, 4.74, 39.9], [-5.32, 7.25, 39.9], [-0.16, 4.94, 39.2], [-4.37, 7.05, 39.19], [-1.14, 5.12, 38.49], [-3.41, 6.85, 38.48], [-2.27, 5.99, 37.54], [-7.73, 5.04, 36.61], [3.17, 6.95, 36.6], [0.89, 1.8, 35.92], [2.98, 5.98, 35.91], [1.1, 2.77, 35.22], [-5.61, 9.23, 35.19], [-6.29, 7.97, 34.31], [1.16, 4.41, 33.05], [-5.02, 7.08, 33.64], [0.1, 4.44, 32.5], [-4.11, 6.55, 33.06], [-0.94, 4.45, 31.87], [-3.15, 6.01, 32.55], [-2.48, 4.95, 31.44], [-4.78, 10.67, 31.79], [-4.6, 9.61, 31.2], [-4.45, 8.54, 30.67], [-0.57, 5.69, 48.42], [-1.0, 6.69, 47.97], [-1.56, 7.77, 47.5], [-0.79, 8.88, 46.62], [-1.51, 10.17, 45.92], [0.83, 8.85, 46.31], [-2.45, 10.83, 45.54], [1.84, 8.89, 45.64], [-3.31, 11.52, 45.1], [2.84, 8.96, 45.0], [3.99, 8.11, 44.08], [-1.42, 7.14, 43.2], [-3.13, 4.85, 43.2], [-1.21, 8.11, 42.52], [-3.33, 3.88, 42.51], [-1.0, 9.07, 41.81], [-3.51, 2.92, 41.79], [-0.16, 10.19, 40.84], [-1.29, 11.04, 39.9], [0.98, 9.35, 39.9], [-2.26, 11.24, 39.2], [1.94, 9.15, 39.19], [-3.24, 11.43, 38.49], [2.9, 8.95, 38.48], [4.04, 8.09, 37.54], [-1.42, 7.14, 36.61], [-3.13, 4.85, 36.6], [-1.21, 8.11, 35.92], [-3.33, 3.88, 35.91], [-1.0, 9.07, 35.22], [-3.51, 2.92, 35.19], [-0.15, 10.18, 34.32], [-1.3, 10.99, 33.36], [1.01, 9.34, 33.42], [-6.19, 3.31, 32.71], [2.06, 9.25, 32.84], [-6.86, 4.08, 32.04], [-1.07, 0.76, 32.28], [-4.26, 12.27, 31.48], [-3.5, 3.63, 31.21], [-3.86, 2.5, 30.94], [-0.1, 9.81, 30.72]], "relaxed_positions_A": [[-2.1, 6.47, 7.76], [-4.2, 4.08, 7.58], [-4.21, 4.3, 10.42], [-2.1, 6.2, 10.54], [-2.1, 6.31, 13.56], [-4.2, 4.2, 13.56], [-4.2, 4.2, 16.53], [-2.1, 6.31, 16.53], [-2.1, 6.31, 19.5], [-4.2, 4.2, 19.5], [-4.2, 4.2, 22.48], [-2.1, 6.31, 22.48], [-2.27, 6.35, 25.3], [-4.19, 4.21, 25.52], [-4.35, 4.23, 28.29], [-2.25, 6.09, 29.05], [-2.1, 10.68, 7.76], [-4.2, 8.29, 7.58], [-4.21, 8.5, 10.42], [-2.1, 10.41, 10.54], [-2.1, 10.51, 13.56], [-4.2, 8.41, 13.56], [-4.2, 8.41, 16.53], [-2.1, 10.51, 16.53], [-2.1, 10.51, 19.5], [-4.2, 8.41, 19.5], [-4.2, 8.41, 22.48], [-2.1, 10.51, 22.48], [-2.3, 10.41, 25.63], [-4.24, 8.37, 25.4], [-4.45, 8.42, 28.81], [-2.33, 10.47, 28.42], [-6.3, 6.47, 7.76], [-4.2, 12.49, 7.58], [-0.0, 0.09, 10.42], [-6.3, 6.2, 10.54], [-6.31, 6.31, 13.56], [0.0, 0.0, 13.56], [0.0, 0.0, 16.53], [-6.31, 6.31, 16.53], [-6.31, 6.31, 19.5], [0.0, 0.0, 19.5], [0.0, 0.0, 22.48], [-6.31, 6.31, 22.48], [-6.46, 6.23, 25.72], [-4.21, 12.58, 25.4], [4.11, 8.4, 28.94], [-6.43, 6.14, 28.59], [2.1, 6.47, 7.76], [0.0, 4.08, 7.58], [-0.0, 4.3, 10.42], [2.1, 6.2, 10.54], [2.1, 6.31, 13.56], [0.0, 4.2, 13.56], [0.0, 4.2, 16.53], [2.1, 6.31, 16.53], [2.1, 6.31, 19.5], [0.0, 4.2, 19.5], [0.0, 4.2, 22.48], [2.1, 6.31, 22.48], [1.98, 6.34, 25.73], [-0.01, 4.23, 25.61], [-0.09, 4.25, 28.39], [2.04, 6.31, 28.52], [-2.1, 2.27, 7.76], [0.0, 8.29, 7.58], [-0.0, 8.5, 10.42], [-2.1, 2.0, 10.54], [-2.1, 2.1, 13.56], [0.0, 8.41, 13.56], [0.0, 8.41, 16.53], [-2.1, 2.1, 16.53], [-2.1, 2.1, 19.5], [0.0, 8.41, 19.5], [0.0, 8.41, 22.48], [-2.1, 2.1, 22.48], [-2.17, 1.94, 25.59], [-0.03, 8.39, 25.47], [-0.11, 8.86, 29.07], [-2.02, 1.98, 28.38], [-6.86, 3.59, 48.39], [-7.29, 4.59, 47.95], [0.57, 1.47, 47.47], [-7.08, 6.78, 46.6], [0.62, 3.86, 45.9], [-5.45, 6.75, 46.29], [-0.33, 4.53, 45.51], [-4.45, 6.79, 45.62], [-1.19, 5.22, 45.07], [-3.44, 6.86, 44.98], [-2.29, 6.01, 44.06], [-7.71, 5.04, 43.18], [3.2, 6.95, 43.17], [0.91, 1.8, 42.49], [3.0, 5.98, 42.48], [1.12, 2.77, 41.79], [-5.59, 9.23, 41.76], [-6.44, 8.09, 40.82], [0.83, 4.74, 39.87], [-5.3, 7.25, 39.87], [-0.13, 4.94, 39.17], [-4.34, 7.05, 39.16], [-1.11, 5.12, 38.46], [-3.38, 6.85, 38.46], [-2.25, 5.99, 37.52], [-7.71, 5.04, 36.59], [3.2, 6.95, 36.58], [0.91, 1.8, 35.9], [3.0, 5.98, 35.89], [1.12, 2.77, 35.19], [-5.59, 9.23, 35.17], [-6.27, 7.97, 34.27], [1.18, 4.41, 33.03], [-5.0, 7.07, 33.63], [0.12, 4.49, 32.45], [-4.1, 6.56, 33.02], [-0.89, 4.58, 31.81], [-3.14, 6.05, 32.49], [-2.47, 4.98, 31.37], [-4.8, 10.7, 31.78], [-4.6, 9.62, 31.24], [-4.44, 8.53, 30.73], [-0.55, 5.69, 48.39], [-0.98, 6.69, 47.95], [-1.54, 7.77, 47.47], [-0.77, 8.88, 46.6], [-1.48, 10.17, 45.9], [0.86, 8.85, 46.29], [-2.43, 10.83, 45.51], [1.86, 8.89, 45.62], [-3.29, 11.52, 45.07], [2.87, 8.96, 44.98], [4.02, 8.11, 44.06], [-1.4, 7.14, 43.18], [-3.11, 4.85, 43.17], [-1.19, 8.11, 42.49], [-3.31, 3.88, 42.48], [-0.98, 9.07, 41.79], [-3.49, 2.92, 41.76], [-0.13, 10.19, 40.82], [-1.27, 11.04, 39.87], [1.0, 9.35, 39.87], [-2.24, 11.24, 39.17], [1.96, 9.15, 39.16], [-3.21, 11.43, 38.46], [2.92, 8.95, 38.46], [4.06, 8.09, 37.52], [-1.4, 7.14, 36.59], [-3.11, 4.85, 36.58], [-1.19, 8.11, 35.9], [-3.31, 3.88, 35.89], [-0.98, 9.07, 35.19], [-3.49, 2.92, 35.17], [-0.13, 10.19, 34.27], [-1.29, 11.0, 33.36], [1.05, 9.34, 33.41], [-6.18, 3.31, 32.7], [2.09, 9.26, 32.82], [-6.87, 4.07, 32.03], [-1.06, 0.78, 32.22], [-4.26, 12.28, 31.41], [-3.44, 3.62, 31.26], [-3.82, 2.5, 30.96], [-0.06, 9.81, 30.74]], "largest_force_eV_per_A": 0.056}, "notes_on_the_results": {"warnings": ["Spin–orbit coupling may close or invert GeTe's gap, so its edges may be out by a few tenths of an eV.", "The slab of SiC₂N₄ carries a field. The values are less sure for that.", "In the slab of SiC₂N₄, the elements' potentials have shifted from the bulk's by amounts that differ by 0.26 eV, and their mean places its edges.", "SiC₂N₄'s bare levels, and so the dipole, are those of its partly filled plane, and may be far from a real surface's. So may the line-up, where the crystals hardly bond.", "The joined cell has next to no gap in r²SCAN, so the offsets depend on how the states there are filled.", "The joined cell has rearranged, moving an atom of N in SiC₂N₄ by 2.8 Å, and another search could end elsewhere.", "Alone, the slab of SiC₂N₄ has rearranged, moving an atom of N by 3.7 Å. Its bare levels are that slab's, and the work is measured against it.", "The joined cell is the search's own, and wasn't started again from the lower bare film, so it may not be the lowest. A lower one would have a higher work, and could have another line-up and dipole.", "The comparison with measurements had each search's own bare slabs and joined cell, so it doesn't test a work that is found this way.", "The comparison with measurements had no search of the whole zone, and took every spin–orbit shift from r²SCAN, so it doesn't test how the edges of GeTe are found here."], "why_null": "Values of valence_offset_eV, conduction_offset_eV, work_of_separation_J_per_m2, interface_dipole_eV, alignment, shortest_distance_across_A and bonding that aren't known to be sound are left out."}, "run_times": ["structure search with the learned potential PET-MAD and D3 (164 atoms): 941 s on 16 vCPUs (AMD EPYC).", "r²SCAN+rVV10 potentials and edges of a bulk crystal in our DFT code, 2 runs (2 to 14 atoms): 3 to 5 s each on 16 vCPUs (AMD EPYC).", "HSE06 band edges of a bulk crystal in our DFT code, 2 runs (2 to 14 atoms): 5 to 7 s each on 16 vCPUs (AMD EPYC).", "r²SCAN+rVV10 relaxation of a slab in our DFT code, 3 runs (80 to 164 atoms): 95 to 1,003 s each on 16 vCPUs (Intel Xeon).", "r²SCAN+rVV10 single point of a slab in our DFT code, 3 runs (80 to 164 atoms): 27 to 266 s each on 16 vCPUs (Intel Xeon).", "r²SCAN+rVV10 relaxation of the film that starts from the table's slab in our DFT code (84 atoms): 329 s on 16 vCPUs (Intel Xeon).", "r²SCAN+rVV10 single point of the film that starts from the table's slab in our DFT code (84 atoms): 34 s on 16 vCPUs (Intel Xeon).", "HSE06 band edges of GeTe, at listed points and over the zone, in our DFT code (2 atoms): 10 s on 16 vCPUs (AMD EPYC).", "HSE06 band edges of GeTe over the zone, without and with spin–orbit coupling, each started from r²SCAN, in our DFT code (2 atoms): 27 s on 16 vCPUs (Intel Xeon).", "HSE06 band edges of SiC₂N₄, at listed points and over the zone, in our DFT code (14 atoms): 13 s on 16 vCPUs (AMD EPYC)."]}